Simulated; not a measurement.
{"material": "Fm-3m Rh(111) on R-3c AlF₃(0001)", "family": "metals on semiconductors and insulators", "design": {"substrate": "AlF3", "film": "Rh", "fit": 1}, "method": "One abrupt interface between two stoichiometric slabs in vacuum, at 0 K, with the film strained to the substrate. Indices are on the axes of each space group's standard setting. Each crystal was relaxed beforehand in r²SCAN+rVV10 in VASP. The learned potential PET-MAD ranked its faces and endings, and with D3 chose the arrangement, and but for magnetic metals and some other magnets set the film's thinning and inner displacements and each slab's far face, which DFT holds as they are. r²SCAN+rVV10 in our DFT code (PAW, 480 eV, dipole correction) relaxed up to 6 Å on each side of the interface, and the same atoms of each slab alone, for up to three pairs of endings. The values are those of the pair with the highest work of separation less the cost of its two cuts, which is the potential's less what the bare slabs gain in DFT. Band edges are those of the unstrained bulk crystals in HSE06, plus any spin–orbit shift from r²SCAN in VASP, lined up by the atoms' potentials in each slab's middle, and followed to the interface along any field there.", "check_against_measurements": {"summary": "The barriers were compared with published measurements on 249 pairs, whatever face was measured and with a pair's two barriers related by its measured gap, and were 0.45 eV off for electrons and 0.53 for holes (root mean square), with the largest misses on wide gaps. Their differences between two substrates under one metal beat predicting none, though for electrons only narrowly without the gaps of over 5 eV, but those between two metals on one substrate didn't: they were 0.44 eV off against 0.38, though 70% of those measured at 0.2 eV or more had the right sign. The works were compared with those of 62 pairs, mostly from liquid drops on ceramics or glass and then raised by 28% (the median by which the solid metals' calculated surface energies exceed their liquids' measured surface tensions), and were 0.76 J/m² too high on average, most of all on nitrides, SiC and diamond, and their differences were worse than predicting none (1.04 against 0.54 J/m²). The dipole is unchecked. Where two metals' barriers were calculated to differ by 0.65 eV or more, the measured difference was typically a third of that, so a ranking of metals is the calculation's, and may not hold in real contacts. The 25 electron barriers that were calculated at 0.6 eV or less, with 1.5 eV or more for holes, were 0.5 eV too low on average. About a fifth of the library was added after this comparison: most of its magnets, ordered alloys and semimetals, every crystal of over 24 atoms, and those with Pr, Nd or a noble gas. Eleven electron barriers with those metals, seven of them Cr's, were then 0.77 eV off, or 0.43 without Cr on BN, which was 2.2 eV too low. Three more were stopped unfinished.", "properties": {"electron barrier": {"bar": "missed, with an error in a change of substrate of 0.63 eV, against a bar of 0.40 and 1.31 for predicting no change", "least_change_taken_as_resolved": "0.65 eV"}, "hole barrier": {"bar": "missed, with an error in a change of substrate of 0.80 eV, against a bar of 0.40 and 1.71 for predicting no change", "least_change_taken_as_resolved": "0.8 eV"}}, "failed": {"a barrier's change between two metals on one substrate": "an error of 0.44 eV, against a bar of 0.40 and 0.38 for predicting no change", "work of separation": "an error in a change of 1.04 J/m², against a bar of 0.45 and 0.54 for predicting no change"}}, "known_limit": "Against measurements of liquid metals on crystals with a gap, this method's works of separation did worse than predicting no change. They are those of ideal, clean faces, and can be many times the measured ones, above all on diamond, SiC and nitrides. Our DFT code often warns that a k-mesh, which is shifted off Γ, lacks the crystal's symmetry. For 107 bulk crystals with that warning, the HSE06 gaps were within 0.1 eV of VASP's. Its effect on the slabs is untested.", "warnings": ["Nothing tests how far the two crystals would react in time, or whether this interface could be grown. Other faces, endings or oxygen contents can give very different values."], "caution": "Some of these results are doubtful; see the notes after them.", "substrate": {"formula": "AlF3", "space_group": "R-3c", "lattice_lengths_A": [4.795, 4.795, 12.48], "face": "(0001)", "cells_in_the_ending": 2, "outer_planes_before_relaxing": "F₃, Al₂ at 1.0 Å, F₆ at 2.1 Å", "on_the_relaxed_bare_face": "each element's outermost atom lies at a depth of 0.0 Å for F and 1.4 Å for Al", "hse06_gap_eV": 10.75, "r2scan_rvv10_gap_without_spin_orbit_coupling_eV": 9.22, "spin_orbit_coupling_included": false, "bare_ionisation_energy_eV": 14.45, "bare_electron_affinity_eV": 3.71}, "film": {"formula": "Rh", "space_group": "Fm-3m", "lattice_lengths_A": [3.795, 3.795, 3.795], "face": "(111)", "cells_in_the_ending": 1, "outer_planes_before_relaxing": "Rh, Rh at 2.2 Å", "note": "The lattice lengths are the unstrained crystal's, and the bare levels the strained film's.", "bare_work_function_eV": 5.13}, "fit": "6 cells of Rh(111) on 2 of AlF₃(0001), with [1-21] along [11-20], in 39.8 Å² and 108 atoms; the film is strained by +3.2% and +3.2% in the plane and −1.6% along its normal", "values": {"electron_barrier_eV": 3.96, "hole_barrier_eV": 6.79, "work_of_separation_J_per_m2": 0.69, "shortest_distance_across_A": 2.12, "interface_dipole_eV": -2.54}, "standard_errors": {}, "definitions": {"electron_barrier_eV": "The substrate's conduction edge less the Fermi level.", "hole_barrier_eV": "The Fermi level less the substrate's valence edge.", "work_of_separation_J_per_m2": "The energy to part the interface into two relaxed slabs, with the film still strained.", "shortest_distance_across_A": "The shortest distance between an atom of the substrate and one of the film.", "interface_dipole_eV": "How far joining raises the film's levels against the substrate's, from where a common vacuum level puts them."}, "search": ["the learned potential PET-MAD, with D3's dispersion, relaxed 32 placings of 2 pairs of endings, and has a work of separation of 0.60 J/m² for this one", "AlF₃(0001) is made neutral by a partly filled outer plane, and ends, before relaxing and in 2 cells of its face, in F₃, Al₂ at 1.0 Å, F₆ at 2.1 Å"], "other_endings": ["in the same DFT with AlF₃ ending in F, Al at 1.0 Å, F₅ at 2.1 Å, which ranks 0.32 J/m² behind: electron barrier 4.49 eV, hole barrier 6.26 eV, dipole −1.97 eV and work of separation 0.32 J/m², with a bare ionisation energy of 13.36 eV for AlF₃ and Rh–F nearest across (its joined cell's furthest atom, of F, moved 0.65 Å; less sure, for a rearranged bare slab)"], "bonding": "shortest distance across 2.12 Å (Rh–F, the film's atom first); contacts within 1.17 times their covalent radii and 0.7 Å of both atoms' shortest: Rh–F 7.5 per nm² at 2.12–2.14 Å, Rh–Al 2.5 per nm² at 2.75 Å", "structure": {"cell_A": [[-2.398, 4.153, 0.0], [-7.193, -4.153, 0.0], [0.0, 0.0, 44.8]], "symbols": "F F F Al Al F F F F F F Al Al F F F F F F Al Al F F F F F F Al Al F F F F F F Al Al F F F F F F Al Al F F F F F F Al Al F F F F F F Al Al F F F F F F Al Al F F F Rh Rh Rh Rh Rh Rh Rh Rh Rh Rh Rh Rh Rh Rh Rh Rh Rh Rh Rh Rh Rh Rh Rh Rh Rh Rh Rh Rh Rh Rh Rh Rh Rh Rh Rh Rh", "substrate_atoms": 72, "positions_from_the_learned_potential_A": [[-7.16, 1.4, 6.58], [-3.46, 0.08, 7.17], [-2.07, 2.29, 6.79], [-4.78, -2.74, 8.19], [-2.57, 1.25, 7.96], [-3.91, 1.68, 9.07], [-1.84, 0.03, 9.1], [-3.86, -1.64, 9.14], [-6.3, -2.5, 8.99], [-6.73, -0.06, 8.98], [-1.51, 2.45, 9.16], [-2.36, -1.34, 10.14], [-7.27, -1.41, 10.12], [-3.35, -0.26, 11.18], [-5.3, 1.4, 11.16], [-3.33, 3.03, 11.19], [-8.13, -0.23, 11.16], [-7.67, -2.78, 11.19], [-5.78, -1.11, 11.13], [-4.81, 0.0, 12.2], [-9.58, -0.0, 12.23], [-1.44, 0.27, 13.26], [-1.91, 2.77, 13.26], [-3.84, 1.11, 13.26], [-6.24, 0.27, 13.26], [-4.31, -1.38, 13.26], [-6.24, -3.04, 13.26], [-2.4, 1.38, 14.3], [-7.19, 1.38, 14.3], [-3.35, 2.5, 15.34], [-2.88, -0.0, 15.34], [-0.96, 1.66, 15.34], [-5.75, -1.66, 15.34], [-7.68, -0.0, 15.34], [-5.75, 1.66, 15.34], [-4.8, 2.77, 16.38], [-7.19, -1.38, 16.38], [-8.63, -1.11, 17.42], [-6.71, -2.77, 17.42], [-1.44, -0.27, 17.42], [-3.84, -1.11, 17.42], [-4.31, 1.38, 17.42], [-6.24, -0.27, 17.42], [-2.4, 4.15, 18.46], [-4.8, -0.0, 18.46], [-0.96, 1.11, 19.5], [-2.88, 2.77, 19.5], [-8.15, 0.27, 19.5], [-5.75, 1.11, 19.5], [-5.28, -1.38, 19.5], [-3.35, 0.27, 19.5], [-2.38, 1.38, 20.52], [-4.81, -2.76, 20.54], [-6.25, -2.44, 21.63], [-6.82, 0.03, 21.67], [-1.49, 2.46, 21.69], [-3.83, 1.6, 21.55], [-1.8, -0.02, 21.52], [-3.83, -1.61, 21.51], [-7.25, -1.39, 22.71], [-4.76, 2.76, 22.52], [-8.21, -0.42, 23.96], [-7.53, -2.8, 23.82], [-5.81, -1.01, 23.72], [-3.28, -0.16, 23.46], [-5.4, 1.38, 23.49], [-3.36, 2.93, 23.68], [-0.18, -0.1, 24.88], [-4.66, 0.08, 24.48], [-4.28, -1.21, 25.55], [-1.79, 0.28, 25.49], [-4.33, 1.35, 25.58], [-2.67, 1.76, 38.22], [-1.08, 1.76, 36.14], [-1.87, 3.14, 34.0], [-2.65, 1.76, 31.83], [-1.07, 1.76, 29.68], [-1.86, 3.21, 27.43], [-5.07, 0.37, 38.22], [-3.47, 0.37, 36.14], [-4.27, 1.76, 34.0], [-5.07, 0.37, 31.84], [-3.45, 0.36, 29.7], [-4.25, 1.76, 27.65], [-2.67, -1.01, 38.22], [-3.47, 3.14, 36.14], [-1.87, 0.37, 34.0], [-2.66, -1.01, 31.83], [-3.45, 3.12, 29.67], [-1.85, 0.39, 27.62], [-7.47, -1.01, 38.22], [-5.87, -1.01, 36.14], [-6.67, 0.37, 34.0], [-7.47, -1.01, 31.84], [-5.89, -1.02, 29.71], [-6.71, 0.34, 27.62], [-5.07, -2.39, 38.22], [-5.87, 1.76, 36.14], [-4.27, -1.01, 34.0], [-5.07, -2.4, 31.83], [-5.87, 1.75, 29.71], [-4.3, -1.04, 27.67], [-0.28, 0.37, 38.22], [-8.27, 0.37, 36.14], [-6.67, -2.4, 34.0], [-0.26, 0.38, 31.85], [-8.29, 0.36, 29.69], [-6.68, -2.4, 27.58]], "relaxed_positions_A": [[-7.16, 1.4, 6.58], [-3.46, 0.08, 7.17], [-2.07, 2.29, 6.79], [-4.78, -2.74, 8.19], [-2.57, 1.25, 7.96], [-3.91, 1.68, 9.07], [-1.84, 0.03, 9.1], [-3.86, -1.64, 9.14], [-6.3, -2.5, 8.99], [-6.73, -0.06, 8.98], [-1.51, 2.45, 9.16], [-2.36, -1.34, 10.14], [-7.27, -1.41, 10.12], [-3.35, -0.26, 11.18], [-5.3, 1.4, 11.16], [-3.33, 3.03, 11.19], [-8.13, -0.23, 11.16], [-7.67, -2.78, 11.19], [-5.78, -1.11, 11.13], [-4.81, 0.0, 12.2], [-9.58, -0.0, 12.23], [-1.44, 0.27, 13.26], [-1.91, 2.77, 13.26], [-3.84, 1.11, 13.26], [-6.24, 0.27, 13.26], [-4.31, -1.38, 13.26], [-6.24, -3.04, 13.26], [-2.4, 1.38, 14.3], [-7.19, 1.38, 14.3], [-3.35, 2.5, 15.34], [-2.88, 0.0, 15.34], [-0.96, 1.66, 15.34], [-5.75, -1.66, 15.34], [-7.68, 0.0, 15.34], [-5.75, 1.66, 15.34], [-4.8, 2.77, 16.38], [-7.19, -1.38, 16.38], [-8.63, -1.11, 17.42], [-6.71, -2.77, 17.42], [-1.44, -0.27, 17.42], [-3.84, -1.11, 17.42], [-4.31, 1.38, 17.42], [-6.24, -0.27, 17.42], [-2.4, 4.15, 18.46], [-4.8, 0.0, 18.46], [-0.96, 1.11, 19.5], [-2.88, 2.77, 19.5], [-8.15, 0.27, 19.5], [-5.75, 1.11, 19.5], [-5.28, -1.38, 19.5], [-3.35, 0.27, 19.5], [-2.38, 1.38, 20.53], [-4.82, -2.76, 20.56], [-6.25, -2.43, 21.62], [-6.83, 0.02, 21.66], [-1.47, 2.45, 21.68], [-3.83, 1.61, 21.54], [-1.81, -0.03, 21.51], [-3.82, -1.61, 21.5], [-7.24, -1.4, 22.73], [-4.75, 2.77, 22.53], [-8.21, -0.43, 23.95], [-7.51, -2.82, 23.82], [-5.79, -1.0, 23.7], [-3.28, -0.14, 23.44], [-5.39, 1.39, 23.48], [-3.35, 2.94, 23.67], [-0.17, -0.13, 24.92], [-4.64, 0.1, 24.47], [-4.26, -1.19, 25.54], [-1.79, 0.26, 25.48], [-4.31, 1.37, 25.56], [-2.71, 1.76, 38.23], [-1.11, 1.76, 36.14], [-1.9, 3.14, 34.01], [-2.7, 1.77, 31.84], [-1.13, 1.77, 29.69], [-1.89, 3.23, 27.46], [-5.11, 0.38, 38.23], [-3.51, 0.38, 36.14], [-4.3, 1.76, 34.01], [-5.1, 0.38, 31.85], [-3.49, 0.37, 29.7], [-4.29, 1.75, 27.65], [-2.71, -1.01, 38.23], [-3.51, 3.14, 36.14], [-1.9, 0.38, 34.01], [-2.7, -1.0, 31.84], [-3.49, 3.14, 29.68], [-1.89, 0.4, 27.62], [-7.5, -1.01, 38.23], [-5.91, -1.01, 36.14], [-6.7, 0.38, 34.01], [-7.51, -0.99, 31.85], [-5.9, -1.01, 29.72], [-6.75, 0.35, 27.64], [-5.11, -2.39, 38.23], [-5.91, 1.76, 36.14], [-4.3, -1.01, 34.01], [-5.11, -2.38, 31.85], [-5.89, 1.76, 29.71], [-4.34, -1.04, 27.66], [-0.31, 0.38, 38.23], [-8.3, 0.38, 36.14], [-6.7, -2.39, 34.01], [-0.3, 0.39, 31.84], [-8.32, 0.38, 29.71], [-6.72, -2.38, 27.6]], "largest_force_eV_per_A": 0.027}, "notes_on_the_results": {"warnings": ["AlF₃'s bare levels, and so the dipole, are those of its partly filled plane, and may be far from a real surface's. So may the line-up, where the crystals hardly bond.", "Alone, the slab of AlF₃ has rearranged, moving an atom of F by 1.5 Å. Its bare levels are that slab's, and the work is measured against it."]}, "run_times": ["structure search with the learned potential PET-MAD and D3 (108 atoms): 473 s on 16 vCPUs (AMD EPYC).", "r²SCAN+rVV10 potentials and edges of a bulk crystal in our DFT code (8 atoms): 9 s on 16 vCPUs (AMD EPYC).", "HSE06 band edges of a bulk crystal in our DFT code (8 atoms): 10 s on 16 vCPUs (Intel Xeon).", "r²SCAN+rVV10 relaxation of a slab in our DFT code, 5 runs (36 to 108 atoms): 38 to 295 s each on 16 vCPUs (AMD EPYC, Intel Xeon).", "r²SCAN+rVV10 single point of a slab in our DFT code, 5 runs (36 to 108 atoms): 34 to 280 s each on 16 vCPUs (AMD EPYC, Intel Xeon)."]}